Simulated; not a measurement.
{"property": "nucleation of a metal on a surface: a small cluster, flat against heaped", "metal": "Au", "atoms": 4, "substrate": "bare RuAl(110)", "series": ["Au clusters on bare RuAl(110), by the number of atoms", "Clusters of 4 atoms on bare RuAl(110), by the metal", "Clusters of 4 Au atoms, by the substrate"], "slab": "The slab was cut from the bulk crystal, with 4 atomic layers. The lowest 2 are held at the bulk's places. Its cell has 64 atoms. In r²SCAN+rVV10 this slab is slightly lower with weak magnetic moments, which may be an artefact of the functional.", "method": "Plane-wave PAW DFT, with a dipole correction, a 3×3 k-mesh and 0.15 eV of Gaussian smearing, from which the energies are extrapolated to none. PBEsol (cutoff 420 eV) chose the structures. r²SCAN+rVV10 (450 eV) and RPBE (420 eV) relaxed those again wherever they give a value, with no wider search. All are on r²SCAN+rVV10's lattice. In the DFT code each final energy had a search for lower electronic states with collinear spins, which doesn't try every magnetic order. There is no spin–orbit, zero-point or thermal term, and no vibrations were calculated. The free atom is in each method's lowest state, which needn't be the real atom's.", "search": "The learned potentials PET-MAD-S v1.6.0 and PET-OMat-S v1.0.0 (with D3) and a third one relaxed 450 random, grown and altered starts, and any that split or came within 4.3 Å of its periodic image was dropped. PBEsol at 420 eV on a 2×2 k-mesh shifted off Γ began to relax 18 of their low structures, and went on with 5, of which 3 had the full settings. A potential also chose some of the relaxations' steps, but every structure here ends on DFT's own forces (at most 0.06 eV/Å, or 0.08 in the other relaxed methods). In r²SCAN+rVV10 the lone adatom is a lower one, at another site or spin than the one that is printed, from a separate search for its diffusion in the same cell. The clusters had no such search, so that is left out of the agreement on the binding's sign.", "definitions": "A cluster is heaped if an atom sits on top of others, or stands over 1.2 Å above one and clearly further from the slab, so an upright one counts. Any other is called flat, and can be tilted, puckered or even three-dimensional. Either may be a saddle. One under which a bond of the slab has parted counts apart, as reacted. Reactions, alloying and defects weren't searched for. But for their difference, the energies are of the lower of flat and heaped, and a positive binding is a gain.", "known_errors": "This method missed our own marks against measurements. In r²SCAN+rVV10, dimers' binding on metals had a median error of 47% (0.09 eV; always guessing the measured median gives 34%), too strong in 6 of 14, with the right sign in 10 of 11 changes over 0.1 eV. Lone atoms' binding, nearly all on metals, had a median error of 26% (0.53 eV; always guessing the measured median gives 15%), too strong in 21 of 26, with the right sign in 48 of 62 changes over 0.1 eV. Whether the flat cluster of six is the lower gave the observed wetting in 50 of 59 pairs, and wrongly said 'wets' in 9 and 'does not wet' in 0, while guessing that metals alone are wetted gets 50. No nitride, silica or passivated face was among these. A search of twice the effort from another seed, on 25 random pairs of this sort, ended over 0.1 eV lower for 8 of 129 structures and as much higher for 1 (by at most 1.2 eV, or 11% of that one's binding against free atoms). It found 6 forms that the first hadn't, and missed 3. With a denser mesh (and a metal one layer thicker) or a wider sheet, the binding per atom of 12 clusters of four against free atoms moved by at most 0.09 eV (2%). Heaped less flat moved by at most 0.11 eV (10% of its mean size), but for one case whose new search missed the lowest heap, by 2.0 eV.", "doubts": ["Some of these results are doubtful; see the notes after them."], "energies_eV": {"heaped less flat, for the whole cluster (positive if flat is lower)": {"PBEsol": 0.75, "r²SCAN+rVV10": 0.73, "RPBE": 0.43}, "binding per atom, against lone adatoms": {"PBEsol": 0.24, "r²SCAN+rVV10": 0.18, "RPBE": 0.07}, "binding of the last atom, against a lone adatom": {"PBEsol": 0.47, "r²SCAN+rVV10": 0.36, "RPBE": 0.09}, "energy per atom over the bulk metal": {"PBEsol": -0.12, "r²SCAN+rVV10": -0.04, "RPBE": -0.3}, "binding per atom, against free atoms": {"PBEsol": 3.85, "r²SCAN+rVV10": 3.85, "RPBE": 2.75}, "binding against two clusters, of 2 and 2 atoms": {"PBEsol": 0.51, "r²SCAN+rVV10": 0.52, "RPBE": 0.17}}, "agreement_on_the_sign": {"heaped less flat, for the whole cluster (positive if flat is lower)": "all 3 methods agree", "binding per atom, against lone adatoms": "all 2 methods agree"}, "structures_in_PBEsol": {"surface_cell_ang": [[11.91, 0.0], [-5.95, 8.42]], "flat": {"shape": "planar", "raised_atoms": 0, "distances_between_neighbours_ang": [2.79, 2.79, 2.86, 2.86], "each_atom's_nearest_in_the_slab_ang": ["Al 2.56, Ru 2.65, Ru 2.72", "Al 2.56, Ru 2.65, Ru 2.72", "Al 2.56, Ru 2.65, Ru 2.72", "Al 2.56, Ru 2.65, Ru 2.72"], "heights_over_the_clean_slab's_highest_atom_but_H_ang": [2.09, 2.09, 2.09, 2.09], "largest_move_of_a_slab_atom_but_H_ang": 0.1, "bader_charge_e": -1.74, "atoms'_Hirshfeld_moments_muB": [0.0, 0.0, 0.0, 0.0], "moment_of_the_cell_muB": 0.0, "work_function_eV": 4.79, "binding_within_the_cluster_lifted_off_and_frozen_eV": 5.69, "binding_of_that_frozen_cluster_to_the_slab_eV": 9.73, "distance_to_its_periodic_image_ang": 6.4, "atoms_from_its_middle_ang": ["Au -1.43 1.39 0.00", "Au 1.43 -1.39 0.00", "Au 1.43 1.39 0.00", "Au -1.43 -1.40 0.00"], "nearest_slab_atoms_ang": ["Al -1.51 0.00 -2.15", "Al 1.51 0.00 -2.15", "Ru 0.00 2.20 -2.08", "Ru 0.00 -2.20 -2.08", "Ru 3.00 2.13 -2.10", "Ru -3.00 2.13 -2.10", "Ru -3.00 -2.13 -2.10", "Ru 3.00 -2.13 -2.10"]}, "heaped": {"shape": "three-dimensional", "raised_atoms": 1, "distances_between_neighbours_ang": [2.67, 2.68, 2.68, 2.9, 2.99], "each_atom's_nearest_in_the_slab_ang": ["Al 4.15", "Al 2.56, Ru 2.66, Ru 2.66", "Al 2.51, Ru 2.67, Ru 2.68", "Al 2.58, Ru 2.65, Ru 2.68"], "heights_over_the_clean_slab's_highest_atom_but_H_ang": [3.86, 2.08, 2.08, 2.07], "largest_move_of_a_slab_atom_but_H_ang": 0.09, "bader_charge_e": -1.45, "atoms'_Hirshfeld_moments_muB": [0.0, 0.0, 0.0, 0.0], "moment_of_the_cell_muB": 0.0, "work_function_eV": 4.85, "binding_within_the_cluster_lifted_off_and_frozen_eV": 6.01, "binding_of_that_frozen_cluster_to_the_slab_eV": 8.66, "distance_to_its_periodic_image_ang": 6.5, "atoms_from_its_middle_ang": ["Au 0.29 0.28 1.34", "Au -1.04 1.77 -0.45", "Au 1.87 -0.93 -0.44", "Au -1.12 -1.12 -0.45"], "nearest_slab_atoms_ang": ["Al 1.91 0.45 -2.54", "Al -1.10 0.34 -2.57", "Ru -2.62 -1.78 -2.53", "Ru 0.41 2.54 -2.55", "Ru -2.59 2.49 -2.49", "Ru 0.44 -1.82 -2.52", "Ru 3.37 -1.74 -2.51"]}}, "lone_adatom": {"binding_against_the_free_atom_eV": {"PBEsol": 3.62, "r²SCAN+rVV10": 3.67, "RPBE": 2.68}, "in_PBEsol": {"each_atom's_nearest_in_the_slab_ang": ["Al 2.57, Ru 2.63, Ru 2.63"], "heights_over_the_clean_slab's_highest_atom_but_H_ang": [2.08], "largest_move_of_a_slab_atom_but_H_ang": 0.08, "bader_charge_e": -0.52, "atoms'_Hirshfeld_moments_muB": [0.0], "moment_of_the_cell_muB": 0.0, "work_function_eV": 4.69}}, "free_atom's_unpaired_electrons": {"PBEsol": 1.0, "r²SCAN+rVV10": 1.0, "RPBE": 1.0}, "bulk_metal_cohesive_energy_eV": {"PBEsol": 3.73, "r²SCAN+rVV10": 3.82, "RPBE": 2.46}, "clean_slab_in_PBEsol": {"work_function_eV": 4.78}, "other_runs": "Those of the lone adatom, the clean slab and the other references are in this pair's record of two atoms, and each smaller cluster's in its own.", "notes_on_the_results": {"doubts": ["With 4 Au a learned potential gave a lower structure that came too near its periodic image, such as an endless chain, so a larger cell may hold a lower and longer shape.", "The program questioned the state or energy of the lone adatom in r²SCAN+rVV10 (lower_energy_magnetic_state), the heaped cluster of 3 in r²SCAN+rVV10 (unconfirmed_state), the flat cluster in r²SCAN+rVV10 (lower_energy_magnetic_state), the heaped cluster in r²SCAN+rVV10 (lower_energy_magnetic_state) and the clean slab in r²SCAN+rVV10 (lower_energy_magnetic_state).", "The clean slab is magnetic in r²SCAN+rVV10, which may be an artefact, and the energies there include whatever of that magnetism the metal quenches."]}, "run_times": ["relaxations with a learned potential, and not DFT, 5 runs (68 atoms): 1 to 10 s each on one shared H100.", "search for a cluster's structures on the learned potential PET-MAD-S v1.6.0 (68 atoms): 249 s on 8 vCPUs (Intel Xeon).", "search for a cluster's structures on the learned potential PET-OMat-S v1.0.0 (68 atoms): 255 s on 8 vCPUs (AMD EPYC).", "PBEsol points of a first look at a cluster, in the DFT code, 6 runs (68 atoms): 9 to 17 s each on one H100.", "PBEsol points of a first look at a cluster (first steps chosen on PET-MAD-S v1.6.0, corrected to them), in the DFT code, 5 runs (68 atoms): 16 to 35 s each on one H100.", "PBEsol points of a first look at a cluster (first steps chosen on PET-OMat-S v1.0.0, corrected to them), in the DFT code, 7 runs (68 atoms): 15 to 21 s each on one H100.", "PBEsol points that relax a cluster (first steps chosen on PET-OMat-S v1.0.0, corrected to them), in the DFT code (68 atoms): 13 s on one H100.", "PBEsol points that relax a cluster, with the search for lower states (first steps chosen on PET-MAD-S v1.6.0, corrected to them), in the DFT code (68 atoms): 25 s on one H100.", "PBEsol points that relax a cluster, with the search for lower states (first steps chosen on PET-OMat-S v1.0.0, corrected to them), in the DFT code, 2 runs (68 atoms): 24 to 25 s each on one H100.", "r²SCAN+rVV10 points that relax a cluster, with the search for lower states (first steps chosen on PET-MAD-S v1.6.0, corrected to them), in the DFT code (68 atoms): 34 s on one H100.", "RPBE points that relax a cluster, with the search for lower states (first steps chosen on PET-MAD-S v1.6.0, corrected to them), in the DFT code (68 atoms): 27 s on one H100.", "PBEsol single points of a cluster lifted off its slab, with the search for lower states, in the DFT code, 2 runs (4 atoms): 9 to 15 s each on one H100.", "r²SCAN+rVV10 points that relax a cluster, with the search for lower states (first steps chosen on PET-OMat-S v1.0.0, corrected to them), in the DFT code (68 atoms): 42 s on one H100.", "RPBE points that relax a cluster, with the search for lower states (first steps chosen on PET-OMat-S v1.0.0, corrected to them), in the DFT code (68 atoms): 34 s on one H100."]}